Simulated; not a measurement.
{"formula": "FrTlBr2", "space_group": "R-3m", "property": "Bader charges", "method": {"name": "r²SCAN+rVV10, with Bader's analysis of the density", "program": "our DFT code", "known_error": "In our tests on over 100 crystals, our DFT code's and VASP's mean charges of an element differed by 0.01 e in the median, and by about 0.3 e at most, in perchlorates, where our DFT code's match a calculation with all the electrons."}, "notes": ["A Bader charge is not an oxidation state: in a salt it's usually smaller, and in an alloy it also counts how the atoms share the space.", "Our own script averages the atoms' charges, and gives any maximum of the density on a bond between two like atoms of a non-metal or metalloid to those atoms.", "The values leave out spin–orbit coupling.", "The remaining notes are on the crystal's structure and ground state.", "Nearly all the compounds of Fr from which the hull is built are copies of like elements' compounds, so a missing competing phase is likelier than usual.", "Without spin–orbit coupling, the gap in r²SCAN+rVV10 of a halide of Tl or Pb is typically about 10% too narrow.", "With spin–orbit coupling a gap in r²SCAN+rVV10 is usually too narrow, so it needn't be nearer the real one than the gap without."], "values": {"mean_charges_e": {"Fr": 0.84, "Tl": 0.68, "Br": -0.76}, "mean_basin_volumes_Å3": {"Fr": 45.1, "Tl": 34.4, "Br": 43.6}}, "structure": {"cell": {"a": 4.919, "c": 24.242}, "sites": [["Fr", "3a", 0, 0, 0], ["Tl", "3b", 0, 0, 0.5], ["Br", "6c", 0, 0, 0.2398]], "relaxed_in": "r²SCAN+rVV10", "starting_structure": "a guess, made by putting other elements into another crystal's structure, with its cell estimated from like compounds, by learned potentials and a fit to DFT's volumes"}, "ground_state": {"method": "r²SCAN+rVV10", "program": "our DFT code", "energy_above_hull_meV_per_atom": 56, "magnetic_order": "none"}, "run_times": {"this_property": ["Our DFT code, r²SCAN+rVV10 single point with Bader charges (4 atoms, 256 k-points): 17 s on 4 vCPUs (Intel Xeon)."]}}